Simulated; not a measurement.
{"material": "R-3m Al₄C₃(0001) on R-3m Ca₂PI(0001)", "family": "junctions of semiconductors and insulators", "design": {"substrate": "Ca2PI", "film": "Al4C3", "fit": 1}, "method": "One abrupt interface between two stoichiometric slabs in vacuum, at 0 K, with the film strained to the substrate. Indices are on the axes of each space group's standard setting. Each crystal was relaxed beforehand in r²SCAN+rVV10 in VASP. The learned potential PET-MAD ranked its faces and endings, and with D3 chose the arrangement, and but for magnetic metals and some other magnets set the film's thinning and inner displacements and each slab's far face, which DFT holds as they are. r²SCAN+rVV10 in our DFT code (PAW, 480 eV, dipole correction) relaxed up to 6 Å on each side of the interface, and the same atoms of each slab alone, for up to three pairs of endings. The values are those of the pair with the highest work of separation less the cost of its two cuts, which is the potential's less what the bare slabs gain in DFT. Band edges are those of the unstrained bulk crystals in HSE06, plus any spin–orbit shift from r²SCAN in VASP, lined up by the atoms' potentials in each slab's middle, and followed to the interface along any field there.", "check_against_measurements": {"summary": "The valence offsets were compared with published measurements on 103 pairs, whatever face was measured, and the conduction offsets on 40, many of them derived from measured gaps. They were 0.91 and 0.93 eV off (root mean square). Half of the valence offsets were within 0.38 eV, but 19 missed by over 1 eV, and the worst by 3.9 eV. Sorted afterwards, those with a face that is said to be made neutral by a partly filled plane, or with a warning of a field, did no better than predicting no change, and those with a gap of over 6 eV were about 1.2 eV off. The work and the dipole are unchecked. About a fifth of the library was added after this comparison: most of its magnets, ordered alloys and semimetals, every crystal of over 24 atoms, and those with Pr, Nd or a noble gas.", "properties": {"valence offset": {"bar": "missed, with a mean error in a change of 0.92 eV, against a bar of 0.35 and 1.76 for predicting no change", "least_change_taken_as_resolved": "0.95 eV"}, "conduction offset": {"bar": "missed, with a mean error in a change of 0.70 eV, against a bar of 0.35 and 1.42 for predicting no change", "least_change_taken_as_resolved": "0.95 eV"}}}, "known_limit": "Our DFT code often warns that a k-mesh, which is shifted off Γ, lacks the crystal's symmetry. For 107 bulk crystals with that warning, the HSE06 gaps were within 0.1 eV of VASP's. Its effect on the slabs is untested.", "warnings": ["Nothing tests how far the two crystals would react in time, or whether this interface could be grown. Other faces, endings or oxygen contents can give very different values."], "caution": "Some of these results are doubtful; see the notes after them.", "substrate": {"formula": "Ca2PI", "space_group": "R-3m", "lattice_lengths_A": [4.289, 4.289, 22.14], "face": "(0001)", "cells_in_the_ending": 2, "outer_planes_before_relaxing": "I, Ca₂ at 2.3 Å", "on_the_relaxed_bare_face": "each element's outermost atom lies at a depth of 0.0 Å for I, 2.1 Å for Ca and 3.4 Å for P", "hse06_gap_eV": 2.32, "r2scan_rvv10_gap_without_spin_orbit_coupling_eV": 1.91, "spin_orbit_coupling_included": true, "bare_ionisation_energy_eV": 5.37, "bare_electron_affinity_eV": 3.05}, "film": {"formula": "Al4C3", "space_group": "R-3m", "lattice_lengths_A": [3.33, 3.33, 24.898], "face": "(0001)", "cells_in_the_ending": 1, "outer_planes_before_relaxing": "Al, C at 0.3 Å, Al at 2.2 Å", "on_the_relaxed_bare_face": "each element's outermost atom lies at a depth of 0.0 Å for Al and 0.3 Å for C", "note": "The lattice lengths are the unstrained crystal's, and the bare levels the strained film's.", "hse06_gap_eV": 2.14, "r2scan_rvv10_gap_without_spin_orbit_coupling_eV": 1.67, "spin_orbit_coupling_included": false, "bare_ionisation_energy_eV": 4.18, "bare_electron_affinity_eV": 2.04}, "fit": "7 cells of Al₄C₃(0001) on 4 of Ca₂PI(0001), with [1-540] along [1-210], in 63.7 Å² and 195 atoms; the film is strained by −2.6% and −2.6% in the plane and +0.6% along its normal", "values": {"valence_offset_eV": 1.47, "conduction_offset_eV": 1.28, "work_of_separation_J_per_m2": 0.19, "shortest_distance_across_A": 3.31, "interface_dipole_eV": 0.28, "alignment": "staggered (type II), with the lower conduction edge in Ca₂PI and the higher valence edge in Al₄C₃"}, "standard_errors": {}, "definitions": {"valence_offset_eV": "The film's valence edge less the substrate's.", "conduction_offset_eV": "The film's conduction edge less the substrate's.", "work_of_separation_J_per_m2": "The energy to part the interface into two relaxed slabs, with the film still strained.", "shortest_distance_across_A": "The shortest distance between an atom of the substrate and one of the film.", "interface_dipole_eV": "How far joining raises the film's levels against the substrate's, from where a common vacuum level puts them."}, "search": ["the learned potential PET-MAD, with D3's dispersion, relaxed 32 placings, and has a work of separation of 0.17 J/m² for this one", "Ca₂PI(0001) is made neutral by a partly filled outer plane, and ends, before relaxing and in 2 cells of its face, in I, Ca₂ at 2.3 Å", "Al₄C₃ ends, before relaxing and in one cell of its face, in Al, C at 0.3 Å, Al at 2.2 Å"], "other_endings": [], "bonding": "shortest distance across 3.31 Å (Al–I, the film's atom first); contacts within 1.17 times their covalent radii and 0.7 Å of both atoms' shortest: none", "structure": {"cell_A": [[-8.578, 0.0, 0.0], [4.289, -7.429, 0.0], [0.0, 0.0, 61.44]], "symbols": "I Ca Ca P P Ca Ca I I Ca Ca P P Ca Ca I I Ca Ca P P Ca Ca I I Ca Ca P P Ca Ca I I Ca Ca P P Ca Ca I I Ca Ca P P Ca Ca I Al C Al C Al C Al Al C Al C Al C Al Al C Al C Al C Al Al C Al C Al C Al Al C Al C Al C Al Al C Al C Al C Al Al C Al C Al C Al Al C Al C Al C Al Al C Al C Al C Al Al C Al C Al C Al Al C Al C Al C Al Al C Al C Al C Al Al C Al C Al C Al Al C Al C Al C Al Al C Al C Al C Al Al C Al C Al C Al Al C Al C Al C Al Al C Al C Al C Al Al C Al C Al C Al Al C Al C Al C Al Al C Al C Al C Al", "substrate_atoms": 48, "positions_from_the_learned_potential_A": [[-0.13, -2.55, 6.65], [-2.04, -3.66, 8.87], [-0.14, -0.08, 8.7], [-0.01, -4.96, 10.32], [-4.29, -4.95, 10.08], [-2.2, -6.23, 11.56], [0.05, -2.45, 11.64], [2.14, -3.71, 13.87], [-2.14, -3.71, 13.87], [0.0, -4.95, 16.15], [-4.29, -4.95, 16.15], [-0.0, -2.48, 17.56], [-2.14, -6.19, 17.56], [-2.14, -3.71, 18.97], [2.14, -3.71, 18.97], [-4.29, -4.95, 21.25], [-0.0, -4.95, 21.25], [-0.03, -2.5, 23.46], [-2.08, -6.16, 23.53], [-6.42, -3.71, 24.79], [-2.13, -3.7, 25.01], [-2.01, -1.16, 26.39], [-4.36, -4.99, 26.2], [0.12, -2.46, 28.45], [2.02, -6.26, 6.65], [0.1, -7.37, 8.87], [2.01, -3.8, 8.7], [-2.15, -1.25, 10.32], [-6.43, -1.24, 10.08], [-4.34, -2.51, 11.56], [2.19, -6.17, 11.64], [-0.0, -0.0, 13.87], [-4.29, -0.0, 13.87], [-2.14, -1.24, 16.15], [-6.43, -1.24, 16.15], [2.14, -6.19, 17.56], [-4.29, -2.48, 17.56], [-4.29, -0.0, 18.97], [-0.0, -0.0, 18.97], [-6.43, -1.24, 21.25], [-2.14, -1.24, 21.25], [2.11, -6.22, 23.46], [-4.23, -2.44, 23.53], [-4.27, -7.42, 24.81], [-4.28, -0.0, 25.04], [0.14, -4.88, 26.37], [-6.52, -1.3, 26.22], [2.33, -6.04, 28.44], [1.19, -6.65, 54.79], [-2.48, -0.99, 54.51], [-2.48, -0.98, 52.58], [1.19, -6.65, 51.56], [3.03, -7.0, 50.57], [3.03, -7.0, 48.66], [1.19, -6.65, 48.31], [3.03, -7.0, 46.49], [1.19, -6.64, 46.13], [1.19, -6.64, 44.22], [3.03, -7.0, 43.22], [2.42, -5.23, 42.22], [2.42, -5.23, 40.31], [3.03, -7.0, 39.96], [-3.71, -7.35, 38.13], [3.03, -7.0, 37.78], [3.03, -7.0, 35.87], [-2.49, -0.99, 34.9], [1.19, -6.64, 33.88], [1.19, -6.64, 31.96], [-0.65, -6.29, 31.66], [-4.32, -5.59, 54.79], [-3.71, -7.36, 54.51], [-3.71, -7.35, 52.58], [-4.32, -5.58, 51.56], [-2.48, -5.94, 50.57], [-2.48, -5.94, 48.66], [-4.32, -5.58, 48.31], [-2.49, -5.94, 46.49], [-4.32, -5.58, 46.13], [-4.32, -5.58, 44.22], [-2.48, -5.94, 43.22], [-3.1, -4.17, 42.22], [-3.1, -4.17, 40.31], [-2.48, -5.94, 39.96], [-0.65, -6.29, 38.13], [-2.49, -5.94, 37.78], [-2.48, -5.94, 35.87], [-3.71, -7.35, 34.89], [-4.33, -5.58, 33.87], [-4.33, -5.58, 31.94], [2.41, -5.24, 31.62], [1.8, -3.46, 54.79], [2.42, -5.23, 54.51], [2.42, -5.23, 52.58], [1.81, -3.46, 51.56], [-4.93, -3.82, 50.57], [-4.93, -3.82, 48.66], [1.81, -3.46, 48.31], [-4.94, -3.81, 46.49], [1.8, -3.46, 46.13], [1.81, -3.46, 44.22], [-4.93, -3.81, 43.22], [-5.55, -2.05, 42.22], [-5.55, -2.05, 40.31], [-4.93, -3.82, 39.96], [-3.1, -4.17, 38.13], [-4.94, -3.81, 37.78], [-4.94, -3.82, 35.87], [2.42, -5.23, 34.89], [1.8, -3.47, 33.86], [1.8, -3.47, 31.92], [-0.04, -3.1, 31.6], [-1.26, -4.53, 54.79], [-0.65, -6.29, 54.51], [-0.64, -6.29, 52.58], [-1.26, -4.52, 51.56], [0.58, -4.88, 50.57], [0.58, -4.88, 48.66], [-1.26, -4.52, 48.31], [0.58, -4.88, 46.49], [-1.26, -4.52, 46.13], [-1.26, -4.52, 44.22], [0.58, -4.87, 43.22], [-0.03, -3.11, 42.22], [-0.03, -3.11, 40.31], [0.58, -4.88, 39.96], [2.42, -5.23, 38.13], [0.58, -4.88, 37.78], [0.58, -4.87, 35.87], [-0.65, -6.29, 34.89], [-1.25, -4.52, 33.86], [-1.26, -4.52, 31.92], [-3.1, -4.17, 31.65], [-3.71, -2.4, 54.79], [-3.1, -4.17, 54.51], [-3.09, -4.17, 52.58], [-3.71, -2.4, 51.56], [-1.87, -2.76, 50.57], [-1.87, -2.75, 48.66], [-3.71, -2.4, 48.31], [-1.87, -2.75, 46.49], [-3.71, -2.4, 46.13], [-3.71, -2.4, 44.22], [-1.87, -2.75, 43.22], [-2.48, -0.98, 42.22], [-2.48, -0.99, 40.31], [-1.87, -2.75, 39.96], [-0.03, -3.11, 38.13], [-1.87, -2.75, 37.78], [-1.87, -2.76, 35.87], [-3.1, -4.17, 34.89], [-3.71, -2.4, 33.87], [-3.72, -2.4, 31.93], [-5.55, -2.05, 31.66], [-6.16, -0.28, 54.79], [-5.55, -2.05, 54.51], [-5.54, -2.04, 52.58], [-6.16, -0.28, 51.56], [-4.32, -0.63, 50.57], [-4.32, -0.63, 48.66], [-6.16, -0.28, 48.31], [-4.32, -0.63, 46.49], [-6.16, -0.28, 46.13], [-6.16, -0.28, 44.22], [-4.32, -0.63, 43.22], [-0.65, -6.29, 42.22], [-0.65, -6.29, 40.31], [-4.32, -0.63, 39.96], [-2.49, -0.98, 38.13], [-4.32, -0.63, 37.78], [-4.32, -0.63, 35.87], [-5.55, -2.05, 34.89], [-6.16, -0.28, 33.87], [-6.17, -0.28, 31.93], [-3.72, -7.35, 31.68], [-0.65, -1.34, 54.79], [-0.03, -3.11, 54.51], [-0.03, -3.11, 52.58], [-0.64, -1.34, 51.56], [-7.38, -1.69, 50.57], [-7.39, -1.69, 48.66], [-0.65, -1.34, 48.31], [-7.39, -1.69, 46.49], [-0.65, -1.34, 46.13], [-0.65, -1.34, 44.22], [-7.39, -1.69, 43.22], [-3.71, -7.35, 42.22], [-3.71, -7.35, 40.31], [-7.39, -1.69, 39.96], [-5.55, -2.05, 38.13], [-7.39, -1.69, 37.78], [-7.38, -1.7, 35.87], [-0.03, -3.11, 34.89], [-0.64, -1.35, 33.88], [-0.65, -1.34, 31.96], [-2.49, -0.98, 31.69]], "relaxed_positions_A": [[-0.13, -2.55, 6.65], [-2.04, -3.66, 8.87], [-0.14, -0.08, 8.7], [-0.01, -4.96, 10.32], [-4.29, -4.95, 10.08], [-2.2, -6.23, 11.56], [0.05, -2.45, 11.64], [2.14, -3.71, 13.87], [-2.14, -3.71, 13.87], [0.0, -4.95, 16.15], [-4.29, -4.95, 16.15], [0.0, -2.48, 17.56], [-2.14, -6.19, 17.56], [-2.14, -3.71, 18.97], [2.14, -3.71, 18.97], [-4.29, -4.95, 21.25], [0.0, -4.95, 21.25], [-0.03, -2.5, 23.48], [-2.09, -6.16, 23.55], [-6.41, -3.71, 24.8], [-2.13, -3.71, 25.01], [-2.01, -1.17, 26.4], [-4.36, -5.0, 26.22], [0.13, -2.43, 28.42], [2.02, -6.26, 6.65], [0.1, -7.37, 8.87], [2.01, -3.8, 8.7], [-2.15, -1.25, 10.32], [-6.43, -1.24, 10.08], [-4.34, -2.51, 11.56], [2.19, -6.17, 11.64], [0.0, 0.0, 13.87], [-4.29, 0.0, 13.87], [-2.14, -1.24, 16.15], [-6.43, -1.24, 16.15], [2.14, -6.19, 17.56], [-4.29, -2.48, 17.56], [-4.29, 0.0, 18.97], [0.0, 0.0, 18.97], [-6.43, -1.24, 21.25], [-2.14, -1.24, 21.25], [2.12, -6.21, 23.49], [-4.24, -2.45, 23.55], [-4.27, -7.42, 24.81], [-4.28, -0.0, 25.02], [0.14, -4.88, 26.39], [-6.51, -1.3, 26.23], [2.3, -6.1, 28.42], [1.18, -6.65, 54.81], [-2.49, -0.99, 54.53], [-2.49, -0.98, 52.6], [1.19, -6.65, 51.58], [3.03, -7.0, 50.59], [3.02, -7.0, 48.69], [1.19, -6.65, 48.33], [3.02, -7.0, 46.51], [1.18, -6.64, 46.16], [1.19, -6.64, 44.25], [3.02, -7.0, 43.25], [2.41, -5.23, 42.25], [2.41, -5.23, 40.33], [3.02, -7.0, 39.98], [-3.72, -7.35, 38.16], [3.02, -7.0, 37.81], [3.02, -7.0, 35.89], [-2.49, -0.99, 34.9], [1.19, -6.64, 33.9], [1.18, -6.65, 31.98], [-0.65, -6.29, 31.7], [-4.33, -5.59, 54.81], [-3.72, -7.36, 54.53], [-3.71, -7.35, 52.6], [-4.33, -5.58, 51.58], [-2.49, -5.94, 50.59], [-2.49, -5.94, 48.69], [-4.33, -5.58, 48.33], [-2.49, -5.94, 46.51], [-4.33, -5.58, 46.16], [-4.33, -5.58, 44.25], [-2.49, -5.94, 43.25], [-3.1, -4.17, 42.25], [-3.1, -4.17, 40.33], [-2.49, -5.94, 39.98], [-0.65, -6.29, 38.16], [-2.49, -5.94, 37.81], [-2.49, -5.94, 35.89], [-3.72, -7.35, 34.9], [-4.33, -5.58, 33.89], [-4.33, -5.58, 31.95], [2.4, -5.23, 31.67], [1.8, -3.46, 54.81], [2.41, -5.23, 54.53], [2.41, -5.23, 52.6], [1.8, -3.46, 51.58], [-4.94, -3.82, 50.59], [-4.94, -3.82, 48.69], [1.8, -3.46, 48.33], [-4.94, -3.81, 46.51], [1.8, -3.46, 46.16], [1.8, -3.46, 44.25], [-4.94, -3.81, 43.25], [-5.56, -2.05, 42.25], [-5.55, -2.05, 40.33], [-4.94, -3.82, 39.98], [-3.11, -4.17, 38.16], [-4.94, -3.81, 37.81], [-4.94, -3.81, 35.89], [2.41, -5.23, 34.9], [1.79, -3.47, 33.88], [1.8, -3.47, 31.95], [-0.04, -3.1, 31.66], [-1.27, -4.53, 54.81], [-0.65, -6.3, 54.53], [-0.65, -6.29, 52.6], [-1.26, -4.52, 51.58], [0.57, -4.88, 50.59], [0.57, -4.88, 48.69], [-1.27, -4.52, 48.33], [0.57, -4.88, 46.51], [-1.27, -4.52, 46.16], [-1.27, -4.52, 44.25], [0.57, -4.87, 43.25], [-0.04, -3.11, 42.25], [-0.04, -3.11, 40.33], [0.57, -4.88, 39.98], [2.41, -5.23, 38.16], [0.57, -4.88, 37.81], [0.57, -4.87, 35.89], [-0.66, -6.29, 34.89], [-1.26, -4.52, 33.88], [-1.26, -4.52, 31.94], [-3.1, -4.17, 31.7], [-3.72, -2.4, 54.81], [-3.1, -4.17, 54.53], [-3.1, -4.17, 52.6], [-3.71, -2.4, 51.58], [-1.88, -2.76, 50.59], [-1.88, -2.76, 48.69], [-3.72, -2.4, 48.33], [-1.88, -2.75, 46.51], [-3.72, -2.4, 46.16], [-3.72, -2.4, 44.25], [-1.88, -2.75, 43.25], [-2.49, -0.98, 42.25], [-2.49, -0.99, 40.33], [-1.88, -2.75, 39.98], [-0.04, -3.11, 38.16], [-1.88, -2.75, 37.81], [-1.88, -2.76, 35.89], [-3.11, -4.17, 34.89], [-3.72, -2.4, 33.88], [-3.72, -2.4, 31.94], [-5.56, -2.05, 31.69], [-6.17, -0.28, 54.81], [-5.56, -2.05, 54.53], [-5.55, -2.05, 52.6], [-6.17, -0.28, 51.58], [-4.33, -0.63, 50.59], [-4.33, -0.63, 48.69], [-6.17, -0.28, 48.33], [-4.33, -0.63, 46.51], [-6.17, -0.28, 46.16], [-6.17, -0.28, 44.25], [-4.33, -0.63, 43.25], [-0.65, -6.29, 42.25], [-0.65, -6.29, 40.33], [-4.33, -0.63, 39.98], [-2.49, -0.98, 38.16], [-4.33, -0.63, 37.81], [-4.33, -0.63, 35.89], [-5.56, -2.05, 34.89], [-6.17, -0.28, 33.88], [-6.17, -0.28, 31.94], [-3.73, -7.35, 31.7], [-0.65, -1.34, 54.81], [-0.04, -3.11, 54.53], [-0.04, -3.11, 52.6], [-0.65, -1.34, 51.58], [-7.39, -1.69, 50.59], [-7.39, -1.69, 48.69], [-0.65, -1.34, 48.33], [-7.39, -1.69, 46.51], [-0.65, -1.34, 46.16], [-0.65, -1.34, 44.25], [-7.39, -1.69, 43.25], [-3.72, -7.35, 42.25], [-3.72, -7.35, 40.33], [-7.39, -1.69, 39.98], [-5.56, -2.05, 38.16], [-7.39, -1.69, 37.81], [-7.39, -1.69, 35.89], [-0.04, -3.11, 34.9], [-0.65, -1.34, 33.9], [-0.66, -1.34, 31.98], [-2.49, -0.98, 31.71]], "largest_force_eV_per_A": 0.023}, "notes_on_the_results": {"warnings": ["Ca₂PI's bare levels, and so the dipole, are those of its partly filled plane, and may be far from a real surface's. So may the line-up, where the crystals hardly bond."]}, "run_times": ["structure search with the learned potential PET-MAD and D3 (195 atoms): 326 s on 16 vCPUs (AMD EPYC).", "r²SCAN+rVV10 potentials and edges of a bulk crystal in our DFT code, 2 runs (4 to 7 atoms): 5 to 6 s each on 16 vCPUs (AMD EPYC).", "HSE06 band edges of a bulk crystal in our DFT code, 2 runs (4 to 7 atoms): 7 to 17 s each on 16 vCPUs (AMD EPYC).", "r²SCAN+rVV10 relaxation of a slab in our DFT code, 3 runs (48 to 195 atoms): 77 to 419 s each on 16 vCPUs (AMD EPYC, Intel Xeon).", "r²SCAN+rVV10 single point of a slab in our DFT code, 3 runs (48 to 195 atoms): 38 to 395 s each on 16 vCPUs (AMD EPYC)."]}